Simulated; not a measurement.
{"material": "Pm-3m YPt₃(110) on Pca2₁ ZrO₂(110)", "family": "metals on semiconductors and insulators", "design": {"substrate": "ZrO2 Pca2_1", "film": "YPt3", "fit": 1}, "method": "One abrupt interface between two stoichiometric slabs in vacuum, at 0 K, with the film strained to the substrate. Indices are on the axes of each space group's standard setting. Each crystal was relaxed beforehand in r²SCAN+rVV10 in VASP. The learned potential PET-MAD ranked its faces and endings, and with D3 chose the arrangement, and but for magnetic metals and some other magnets set the film's thinning and inner displacements and each slab's far face, which DFT holds as they are. r²SCAN+rVV10 in our DFT code (PAW, 480 eV, dipole correction) relaxed up to 6 Å on each side of the interface, and the same atoms of each slab alone, for up to three pairs of endings. The values are those of the pair with the highest work of separation less the cost of its two cuts, which is the potential's less what the bare slabs gain in DFT. Band edges are those of the unstrained bulk crystals in HSE06, plus any spin–orbit shift from r²SCAN in VASP, lined up by the atoms' potentials in each slab's middle, and followed to the interface along any field there.", "check_against_measurements": {"summary": "The barriers were compared with published measurements on 249 pairs, whatever face was measured and with a pair's two barriers related by its measured gap, and were 0.45 eV off for electrons and 0.53 for holes (root mean square), with the largest misses on wide gaps. Their differences between two substrates under one metal beat predicting none, though for electrons only narrowly without the gaps of over 5 eV, but those between two metals on one substrate didn't: they were 0.44 eV off against 0.38, though 70% of those measured at 0.2 eV or more had the right sign. The works were compared with those of 62 pairs, mostly from liquid drops on ceramics or glass and then raised by 28% (the median by which the solid metals' calculated surface energies exceed their liquids' measured surface tensions), and were 0.76 J/m² too high on average, most of all on nitrides, SiC and diamond, and their differences were worse than predicting none (1.04 against 0.54 J/m²). The dipole is unchecked. Where two metals' barriers were calculated to differ by 0.65 eV or more, the measured difference was typically a third of that, so a ranking of metals is the calculation's, and may not hold in real contacts. The 25 electron barriers that were calculated at 0.6 eV or less, with 1.5 eV or more for holes, were 0.5 eV too low on average. About a fifth of the library was added after this comparison: most of its magnets, ordered alloys and semimetals, every crystal of over 24 atoms, and those with Pr, Nd or a noble gas. Eleven electron barriers with those metals, seven of them Cr's, were then 0.77 eV off, or 0.43 without Cr on BN, which was 2.2 eV too low. Three more were stopped unfinished.", "properties": {"electron barrier": {"bar": "missed, with an error in a change of substrate of 0.63 eV, against a bar of 0.40 and 1.31 for predicting no change", "least_change_taken_as_resolved": "0.65 eV"}, "hole barrier": {"bar": "missed, with an error in a change of substrate of 0.80 eV, against a bar of 0.40 and 1.71 for predicting no change", "least_change_taken_as_resolved": "0.8 eV"}}, "failed": {"a barrier's change between two metals on one substrate": "an error of 0.44 eV, against a bar of 0.40 and 0.38 for predicting no change", "work of separation": "an error in a change of 1.04 J/m², against a bar of 0.45 and 0.54 for predicting no change"}}, "known_limit": "Against measurements of liquid metals on crystals with a gap, this method's works of separation did worse than predicting no change. They are those of ideal, clean faces, and can be many times the measured ones, above all on diamond, SiC and nitrides.", "warnings": ["Nothing tests how far the two crystals would react in time, or whether this interface could be grown. Other faces, endings or oxygen contents can give very different values."], "substrate": {"formula": "ZrO2", "space_group": "Pca2_1", "lattice_lengths_A": [5.272, 5.064, 5.085], "face": "(110)", "cells_in_the_ending": 1, "outer_planes_before_relaxing": "ZrO₃, Zr at 0.4 Å, O at 0.9 Å, O at 1.3 Å", "on_the_relaxed_bare_face": "each element's outermost atom lies at a depth of 0.0 Å for O and 0.4 Å for Zr", "hse06_gap_eV": 5.5, "r2scan_rvv10_gap_without_spin_orbit_coupling_eV": 4.39, "spin_orbit_coupling_included": true, "bare_ionisation_energy_eV": 6.95, "bare_electron_affinity_eV": 1.45}, "film": {"formula": "YPt3", "space_group": "Pm-3m", "lattice_lengths_A": [4.088, 4.088, 4.088], "face": "(110)", "cells_in_the_ending": 1, "outer_planes_before_relaxing": "Pt₂, YPt at 1.4 Å, Pt₂ at 2.9 Å", "on_the_relaxed_bare_face": "each element's outermost atom lies at a depth of 0.0 Å for Pt and 1.1 Å for Y", "note": "The lattice lengths are the unstrained crystal's, and the bare levels the strained film's.", "bare_work_function_eV": 4.81}, "fit": "3 cells of YPt₃(110) on 2 of ZrO₂(110), with [1-11] along [1-10], in 74.3 Å² and 168 atoms; the film is strained by +3.2% and +1.6% in the plane and −1.5% along its normal", "values": {"electron_barrier_eV": 2.47, "hole_barrier_eV": 3.03, "work_of_separation_J_per_m2": 1.91, "shortest_distance_across_A": 2.03, "interface_dipole_eV": 0.89}, "standard_errors": {}, "definitions": {"electron_barrier_eV": "The substrate's conduction edge less the Fermi level.", "hole_barrier_eV": "The Fermi level less the substrate's valence edge.", "work_of_separation_J_per_m2": "The energy to part the interface into two relaxed slabs, with the film still strained.", "shortest_distance_across_A": "The shortest distance between an atom of the substrate and one of the film.", "interface_dipole_eV": "How far joining raises the film's levels against the substrate's, from where a common vacuum level puts them."}, "search": ["the learned potential PET-MAD, with D3's dispersion, relaxed 128 placings of 6 pairs of endings, and has a work of separation of 2.04 J/m² for this one", "ZrO₂ ends, before relaxing and in one cell of its face, in ZrO₃, Zr at 0.4 Å, O at 0.9 Å, O at 1.3 Å", "YPt₃ ends, before relaxing and in one cell of its face, in Pt₂, YPt at 1.4 Å, Pt₂ at 2.9 Å"], "other_endings": ["in the same DFT with YPt₃ ending in Pt, YPt at 1.4 Å, Pt₂ at 2.9 Å (the cut goes through a plane of Pt₂, and leaves it partly filled, with Pt), which ranks 0.11 J/m² behind: electron barrier 1.96 eV, hole barrier 3.54 eV, dipole +0.81 eV and work of separation 1.86 J/m², with a bare work function of 4.22 eV for YPt₃ and Pt–O nearest across (its joined cell's furthest atom, of Pt, moved 0.85 Å)", "in the same DFT with ZrO₂ ending in O, Zr₂O at 0.6 Å, O₂ at 0.9 Å, ZrO₃ at 2.4 Å, which ranks 0.13 J/m² behind: electron barrier 2.21 eV, hole barrier 3.29 eV, dipole +1.04 eV and work of separation 1.92 J/m², with a bare ionisation energy of 7.06 eV for ZrO₂ and Pt–O nearest across (its joined cell's furthest atom, of Pt, moved 0.46 Å)"], "bonding": "shortest distance across 2.03 Å (Pt–O, the film's atom first); contacts within 1.17 times their covalent radii and 0.7 Å of both atoms' shortest: Pt–O 5.4 per nm² at 2.03–2.08 Å, Pt–Zr 2.7 per nm² at 2.59–2.66 Å, Y–Zr 1.3 per nm² at 3.91 Å", "structure": {"cell_A": [[0.0, 7.31, 0.0], [-10.171, 0.0, 0.0], [0.0, 0.0, 43.2]], "symbols": "O O O Zr Zr O O Zr Zr O O O O O O Zr Zr O O Zr Zr O O O O O O Zr Zr O O Zr Zr O O O O O O Zr Zr O O Zr Zr O O O O O O Zr Zr O O Zr Zr O O O O O O Zr Zr O O Zr Zr O O O O O O Zr Zr O O Zr Zr O O O O O O Zr Zr O O Zr Zr O O O O O O Zr Zr O O Zr Zr O O O O O O Zr Zr O O Zr Zr O O O Y Pt Pt Pt Y Pt Pt Pt Y Pt Pt Pt Y Pt Pt Pt Y Pt Pt Pt Y Pt Pt Pt Y Pt Pt Pt Y Pt Pt Pt Y Pt Pt Pt Y Pt Pt Pt Y Pt Pt Pt Y Pt Pt Pt", "substrate_atoms": 120, "positions_from_the_learned_potential_A": [[-3.87, 3.36, 7.28], [-1.64, 0.46, 7.31], [-1.23, 3.26, 7.49], [-5.05, 4.95, 7.73], [-5.15, 1.58, 7.76], [-4.23, 6.87, 7.82], [-1.77, 5.37, 8.64], [-2.53, 3.38, 9.06], [-2.52, 7.21, 9.08], [-3.81, 1.69, 9.39], [-4.31, 4.56, 9.5], [-1.24, 1.62, 9.51], [-3.82, 6.86, 10.88], [-1.82, 3.97, 10.93], [-1.27, 6.76, 11.04], [-5.06, 1.26, 11.19], [-5.1, 5.09, 11.34], [-4.37, 3.1, 11.79], [-1.83, 1.59, 12.25], [-2.53, 6.93, 12.76], [-2.53, 3.4, 12.88], [-3.81, 5.25, 13.01], [-4.38, 0.7, 13.1], [-1.27, 5.11, 13.14], [-3.81, 3.08, 14.55], [-1.83, 0.18, 14.59], [-1.27, 2.94, 14.68], [-5.08, 4.8, 14.81], [-5.08, 1.26, 14.93], [-4.38, 6.6, 15.45], [-1.83, 5.1, 15.9], [-2.53, 3.13, 16.41], [-2.53, 6.9, 16.54], [-3.81, 1.45, 16.66], [-4.38, 4.2, 16.76], [-1.27, 1.31, 16.79], [-3.81, 6.58, 18.21], [-1.83, 3.69, 18.24], [-1.27, 6.45, 18.33], [-5.08, 0.99, 18.46], [-5.08, 4.77, 18.59], [-4.38, 2.8, 19.1], [-1.82, 1.29, 19.55], [-2.54, 6.62, 20.03], [-2.54, 3.1, 20.15], [-3.83, 4.96, 20.3], [-4.33, 0.43, 20.41], [-1.28, 4.81, 20.46], [-3.82, 2.85, 21.84], [-1.74, 7.12, 21.86], [-1.29, 2.64, 21.95], [-5.13, 4.5, 22.17], [-5.1, 1.0, 22.21], [-4.37, 6.28, 22.73], [-1.81, 4.78, 23.36], [-2.59, 2.8, 23.63], [-2.61, 6.68, 23.69], [-3.78, 1.12, 23.72], [-4.37, 3.8, 24.06], [-1.32, 1.05, 24.06], [-8.96, 3.36, 7.28], [-6.73, 0.46, 7.31], [-6.32, 3.26, 7.49], [-10.13, 4.95, 7.73], [-0.07, 1.58, 7.76], [-9.32, 6.87, 7.82], [-6.86, 5.37, 8.64], [-7.62, 3.38, 9.06], [-7.6, 7.21, 9.08], [-8.89, 1.69, 9.39], [-9.4, 4.56, 9.5], [-6.33, 1.62, 9.51], [-8.91, 6.86, 10.88], [-6.91, 3.97, 10.93], [-6.36, 6.76, 11.04], [-10.14, 1.26, 11.19], [-0.02, 5.09, 11.34], [-9.46, 3.1, 11.79], [-6.92, 1.59, 12.25], [-7.62, 6.93, 12.76], [-7.62, 3.4, 12.88], [-8.9, 5.25, 13.01], [-9.46, 0.7, 13.1], [-6.36, 5.11, 13.14], [-8.9, 3.08, 14.55], [-6.92, 0.18, 14.59], [-6.36, 2.94, 14.68], [-10.16, 4.8, 14.81], [-10.16, 1.26, 14.93], [-9.46, 6.6, 15.45], [-6.92, 5.1, 15.9], [-7.62, 3.13, 16.41], [-7.62, 6.9, 16.54], [-8.9, 1.45, 16.66], [-9.46, 4.2, 16.76], [-6.36, 1.31, 16.79], [-8.9, 6.58, 18.21], [-6.92, 3.69, 18.24], [-6.36, 6.45, 18.33], [-10.16, 0.99, 18.46], [-10.16, 4.77, 18.59], [-9.46, 2.8, 19.1], [-6.9, 1.29, 19.57], [-7.63, 6.62, 20.04], [-7.63, 3.11, 20.16], [-8.91, 4.97, 20.3], [-9.42, 0.43, 20.43], [-6.37, 4.82, 20.46], [-8.9, 2.84, 21.86], [-6.86, 7.14, 21.88], [-6.39, 2.67, 21.96], [-0.04, 4.51, 22.17], [-10.16, 0.99, 22.25], [-9.43, 6.28, 22.76], [-6.88, 4.8, 23.4], [-7.68, 2.84, 23.66], [-7.67, 6.72, 23.75], [-8.86, 1.14, 23.81], [-9.49, 3.79, 24.06], [-6.39, 1.09, 24.06], [-7.16, 3.73, 35.92], [-5.46, 6.16, 35.74], [-8.02, 6.15, 34.63], [-6.3, 1.3, 34.63], [-5.46, 6.16, 33.06], [-7.16, 3.73, 33.16], [-6.3, 1.3, 31.67], [-8.02, 6.15, 31.67], [-7.16, 3.72, 30.24], [-5.47, 6.16, 30.23], [-7.98, 6.23, 28.92], [-6.33, 1.28, 28.8], [-5.5, 6.16, 27.32], [-7.1, 3.66, 27.39], [-6.25, 1.34, 26.1], [-8.13, 5.92, 26.25], [-0.38, 6.17, 35.92], [-8.85, 1.29, 35.74], [-1.24, 1.28, 34.63], [-9.69, 3.74, 34.63], [-8.85, 1.29, 33.06], [-0.38, 6.16, 33.16], [-9.69, 3.74, 31.67], [-1.24, 1.28, 31.67], [-0.37, 6.15, 30.26], [-8.86, 1.31, 30.19], [-1.21, 1.29, 28.8], [-9.69, 3.68, 28.78], [-8.87, 1.25, 27.18], [-0.41, 6.15, 27.45], [-9.65, 3.75, 26.09], [-1.36, 1.23, 26.12], [-3.77, 1.29, 35.92], [-2.07, 3.72, 35.74], [-4.63, 3.71, 34.63], [-2.91, 6.18, 34.63], [-2.07, 3.73, 33.06], [-3.77, 1.29, 33.16], [-2.91, 6.17, 31.67], [-4.63, 3.71, 31.67], [-3.77, 1.3, 30.25], [-2.06, 3.7, 30.23], [-4.61, 3.75, 28.79], [-2.95, 6.11, 28.95], [-2.06, 3.7, 27.35], [-3.81, 1.3, 27.45], [-2.9, 6.21, 26.25], [-4.57, 3.75, 26.07]], "relaxed_positions_A": [[-3.87, 3.36, 7.28], [-1.64, 0.46, 7.31], [-1.23, 3.26, 7.49], [-5.05, 4.95, 7.73], [-5.15, 1.58, 7.76], [-4.23, 6.87, 7.82], [-1.77, 5.37, 8.64], [-2.53, 3.38, 9.06], [-2.52, 7.21, 9.08], [-3.81, 1.69, 9.39], [-4.31, 4.56, 9.5], [-1.24, 1.62, 9.51], [-3.82, 6.86, 10.88], [-1.82, 3.97, 10.93], [-1.27, 6.76, 11.04], [-5.06, 1.26, 11.19], [-5.1, 5.09, 11.34], [-4.37, 3.1, 11.79], [-1.83, 1.59, 12.25], [-2.53, 6.93, 12.76], [-2.53, 3.4, 12.88], [-3.81, 5.25, 13.01], [-4.38, 0.7, 13.1], [-1.27, 5.11, 13.14], [-3.81, 3.08, 14.55], [-1.83, 0.18, 14.59], [-1.27, 2.94, 14.68], [-5.08, 4.8, 14.81], [-5.08, 1.26, 14.93], [-4.38, 6.6, 15.45], [-1.83, 5.1, 15.9], [-2.53, 3.13, 16.41], [-2.53, 6.9, 16.54], [-3.81, 1.45, 16.66], [-4.38, 4.2, 16.76], [-1.27, 1.31, 16.79], [-3.81, 6.58, 18.21], [-1.83, 3.69, 18.24], [-1.27, 6.45, 18.33], [-5.08, 0.99, 18.46], [-5.08, 4.77, 18.59], [-4.38, 2.8, 19.1], [-1.83, 1.29, 19.54], [-2.54, 6.62, 20.04], [-2.54, 3.1, 20.17], [-3.83, 4.97, 20.29], [-4.34, 0.42, 20.42], [-1.28, 4.8, 20.45], [-3.83, 2.85, 21.84], [-1.75, 7.11, 21.87], [-1.3, 2.62, 21.95], [-5.14, 4.49, 22.17], [-5.11, 0.99, 22.22], [-4.4, 6.28, 22.74], [-1.82, 4.77, 23.33], [-2.6, 2.8, 23.63], [-2.63, 6.67, 23.71], [-3.78, 1.12, 23.73], [-4.38, 3.79, 24.05], [-1.32, 1.05, 24.07], [-8.96, 3.36, 7.28], [-6.73, 0.46, 7.31], [-6.32, 3.26, 7.49], [-10.13, 4.95, 7.73], [-0.07, 1.58, 7.76], [-9.32, 6.87, 7.82], [-6.86, 5.37, 8.64], [-7.62, 3.38, 9.06], [-7.6, 7.21, 9.08], [-8.89, 1.69, 9.39], [-9.4, 4.56, 9.5], [-6.33, 1.62, 9.51], [-8.91, 6.86, 10.88], [-6.91, 3.97, 10.93], [-6.36, 6.76, 11.04], [-10.14, 1.26, 11.19], [-0.02, 5.09, 11.34], [-9.46, 3.1, 11.79], [-6.92, 1.59, 12.25], [-7.62, 6.93, 12.76], [-7.62, 3.4, 12.88], [-8.9, 5.25, 13.01], [-9.46, 0.7, 13.1], [-6.36, 5.11, 13.14], [-8.9, 3.08, 14.55], [-6.92, 0.18, 14.59], [-6.36, 2.94, 14.68], [-10.16, 4.8, 14.81], [-10.16, 1.26, 14.93], [-9.46, 6.6, 15.45], [-6.92, 5.1, 15.9], [-7.62, 3.13, 16.41], [-7.62, 6.9, 16.54], [-8.9, 1.45, 16.66], [-9.46, 4.2, 16.76], [-6.36, 1.31, 16.79], [-8.9, 6.58, 18.21], [-6.92, 3.69, 18.24], [-6.36, 6.45, 18.33], [-10.16, 0.99, 18.46], [-10.16, 4.77, 18.59], [-9.46, 2.8, 19.1], [-6.9, 1.29, 19.57], [-7.63, 6.63, 20.06], [-7.63, 3.11, 20.16], [-8.91, 4.97, 20.3], [-9.43, 0.42, 20.43], [-6.37, 4.82, 20.46], [-8.91, 2.83, 21.85], [-6.88, 7.13, 21.9], [-6.4, 2.65, 21.95], [-0.05, 4.5, 22.17], [-10.17, 0.97, 22.27], [-9.44, 6.26, 22.79], [-6.9, 4.78, 23.39], [-7.7, 2.83, 23.64], [-7.69, 6.69, 23.81], [-8.86, 1.12, 23.84], [-9.52, 3.74, 24.04], [-6.39, 1.1, 24.07], [-7.11, 3.77, 35.93], [-5.41, 6.21, 35.74], [-7.96, 6.2, 34.64], [-6.24, 1.35, 34.64], [-5.41, 6.21, 33.06], [-7.1, 3.77, 33.16], [-6.25, 1.35, 31.67], [-7.96, 6.2, 31.67], [-7.1, 3.77, 30.26], [-5.4, 6.22, 30.22], [-7.93, 6.26, 28.93], [-6.28, 1.33, 28.81], [-5.48, 6.21, 27.34], [-7.02, 3.68, 27.44], [-6.16, 1.42, 26.09], [-8.15, 5.85, 26.29], [-0.33, 6.21, 35.93], [-8.8, 1.33, 35.74], [-1.18, 1.32, 34.64], [-9.63, 3.79, 34.64], [-8.8, 1.34, 33.06], [-0.32, 6.21, 33.16], [-9.64, 3.78, 31.67], [-1.18, 1.32, 31.67], [-0.31, 6.2, 30.27], [-8.8, 1.36, 30.18], [-1.15, 1.35, 28.82], [-9.65, 3.72, 28.77], [-8.79, 1.27, 27.21], [-0.39, 6.2, 27.45], [-9.65, 3.71, 26.07], [-1.32, 1.24, 26.14], [-3.72, 1.34, 35.93], [-2.02, 3.77, 35.74], [-4.57, 3.76, 34.64], [-2.85, 6.22, 34.64], [-2.02, 3.77, 33.06], [-3.71, 1.34, 33.16], [-2.86, 6.22, 31.67], [-4.57, 3.76, 31.67], [-3.72, 1.36, 30.28], [-2.01, 3.77, 30.24], [-4.53, 3.82, 28.81], [-2.88, 6.21, 28.94], [-2.01, 3.73, 27.38], [-3.76, 1.33, 27.5], [-2.87, 6.21, 26.24], [-4.5, 3.82, 26.08]], "largest_force_eV_per_A": 0.063}, "run_times": ["structure search with the learned potential PET-MAD and D3 (168 atoms): 884 s on 16 vCPUs (AMD EPYC).", "r²SCAN+rVV10 potentials and edges of a bulk crystal in our DFT code (12 atoms): 8 s on 16 vCPUs (Intel Xeon).", "HSE06 band edges of a bulk crystal in our DFT code (12 atoms): 8 s on 16 vCPUs (AMD EPYC).", "r²SCAN+rVV10 relaxation of a slab in our DFT code, 7 runs (48 to 168 atoms): 49 to 838 s each on 16 vCPUs (AMD EPYC, Intel Xeon).", "r²SCAN+rVV10 single point of a slab in our DFT code, 7 runs (48 to 168 atoms): 57 to 890 s each on 16 vCPUs (AMD EPYC, Intel Xeon)."]}